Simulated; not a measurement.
{"formula": "Ag3Rh(PO4)2", "space_group": "C2/m", "property": "surface energy and band edges", "of": {"face": "(1 1 1)", "termination": "half a plane of AgO2, with Ag at 0.56 Å beneath it as cut"}, "method": {"name": "r²SCAN on a slab", "program": "dft"}, "notes": ["The cut leaves half of one plane on each side, and a face that ends in a whole plane can have very different values.", "The slab is bare and stoichiometric. A learned potential (PET-OMat) chose its cut and starting positions, from which r²SCAN relaxed it, with its middle held.", "The remaining notes are on the crystal's structure and ground state.", "r²SCAN puts Cu's and Ag's filled d levels too high, so such a compound's gap is typically 0.8 to 1.5 eV too narrow, and can close."], "caution": "Some of these results are doubtful; see the notes after them.", "structure": {"cell": {"a": 8.481, "b": 5.378, "c": 7.307, "beta": 93.42}, "sites": [["Ag", "2a", 0, 0, 0], ["Ag", "4i", 0.3262, 0, 0.826], ["Rh", "2c", 0, 0, 0.5], ["P", "4i", 0.3409, 0, 0.3074], ["O", "4i", 0.238, 0, 0.4714], ["O", "4i", 0.2447, 0, 0.1229], ["O", "8j", 0.0481, 0.2673, 0.6936]], "relaxed_in": "r²SCAN", "starting_structure": "a guess, made by putting other elements into another crystal's structure, and relaxing or resizing it with learned potentials", "slab": {"atoms": 140, "thickness_A": 19.0, "surface_cell": {"a": 9.07, "b": 10.04, "gamma": 106.1}}}, "values": {"surface_energy_J_per_m2": null, "ionisation_energy_eV": null, "electron_affinity_eV": null}, "ground_state": {"method": "r²SCAN", "program": "dft", "energy_above_hull_meV_per_atom": 2, "magnetic_order": "none"}, "notes_on_the_results": {"notes": ["More than 3.5 Å below the face, neighbouring atoms move 0.7 Å against each other as the slab relaxes, so it may no longer be a piece of this crystal. So its figures are unreliable, and none is given as a value.", "The cut breaks 6.9 Ag–O (2.21 to 2.65 Å) and 4.6 Rh–O (2.04 Å) bonds per nm², besides 13.7 Ag–O (2.71 to 2.88 Å) contacts, for the two new faces together."], "on_the_method": {"known_error": "None applies, since it gives no value."}}, "run_times": {"this_property": ["The learned potential PET-OMat, first guess at the structure, which DFT may not use (14 atoms): 10 s on 4 vCPUs (AMD EPYC).", "The learned potential PET-OMat, screening and relaxations of candidate slabs, 3 runs (at most 128 atoms): from 4.2 min (1 face) to 11 min (14 faces) on 16 vCPUs, summing to 20 min.", "r²SCAN relaxation in a fixed cell, 8 runs (cell with vacuum): from 42 s (84 atoms, 4 k-points, 7 steps) to 4.5 min (140 atoms, 12 k-points, 12 steps) on 16 vCPUs, summing to 13 min.", "r²SCAN single point, 13 runs: from 8 s (28 atoms, 48 k-points) to 2.2 min (140 atoms, 12 k-points, cell with vacuum) on 16 vCPUs, summing to 8.8 min.", "r²SCAN single point (14 atoms, 192 k-points): 20 s on 4 vCPUs (AMD EPYC).", "r²SCAN single point with band energies, 4 runs (cell with vacuum): from 71 s (84 atoms, 12 k-points, bands at 22 k-points) to 2.9 min (140 atoms, 12 k-points, bands at 14 k-points) on 16 vCPUs, summing to 8.4 min.", "r²SCAN single point with band energies, 2 runs (14 atoms, bands at 1 k-point): 12 s (48 k-points) and 13 s (64 k-points) on 4 vCPUs (Intel Xeon).", "HSE06 single point with band energies (14 atoms, 64 k-points, bands at 2 k-points): 22 s on 16 vCPUs (AMD EPYC).", "HSE06 single point, 2 runs (cell with vacuum): 71 s (42 atoms, 12 k-points) and 95 s (56 atoms, 6 k-points) on 16 vCPUs (AMD EPYC).", "Together these used 14 vCPU-hours.", "These runs were for 4 cuts of its faces together."]}}